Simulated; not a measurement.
{"film": "amorphous In–Ga oxide (In:Ga = 1:5)", "defect": "one F in place of an O", "series": "F atoms in place of O in amorphous In–Ga oxide (In:Ga = 1:5), from site to site", "method": "Plane-wave PAW DFT in our DFT code, at the one k-point (¼, ¼, ¼) and at the film's own fixed lattice. r²SCAN found the structures, with the middle of a smooth cutoff at 330 eV in the searches and then at 540 eV. HSE06, DD-PBE0 and HISS are single points at those structures, at 510 eV. DD-PBE0 has 1/ε∞ = 0.298 of exact exchange, by the film's calculated ε∞, and HISS is a double range-separated hybrid. An even number of electrons was relaxed without spin, and then tested for a lower magnetic state in r²SCAN, but not in the hybrids. \"HSE06, relaxed\" is no single point, but has each structure converged again in HSE06. At each charge DFT relaxed starting structures about the site. Where a first round of those gave a form of the wanted sort, with an even number of electrons, a learned potential proposed more. The lowest form of that sort was taken, which needn't be the lowest in the cell. Where hops were searched, it then settled, step by step, into any lower minimum that it reaches with its charge kept, either over less than 0.2 eV or, if that minimum is no hop away, by a way no higher than its lowest hop. The film wasn't annealed about it. At +1 it's the ion F⁻ at the chosen O's site, or within 2.5 Å of it. At −1, r²SCAN searched for a form that traps two further electrons on metals, of which one lies within 4.2 Å of that site or of the ion. Where there is none, or the level (+1/−1) lies over the conduction edge, it's a shallow donor as far as this search shows, and any such trap is at most metastable. Its starts had the ion at or beside its site, so that form and level are for an ion that has had no time to diffuse away. Parting into a neutral vacancy and a distant ion is often lower, and is estimated apart, where both were calculated. That adds the vacancy's formation energy to that of the added ion that is its cell's lowest in r²SCAN, with no interaction or barrier. Charge 0 wasn't searched, since all three traps of one electron that we tested gave it to the band in a larger cell. A hop moves the defect by over 1.5 Å, or changes which anions are bonded to each other. It keeps its charge all the way, and in r²SCAN has a barrier back of at least 0.15 eV. Ways on which the charge leaves for a band weren't aimed at, and don't count. A move of under 2.5 Å counts only if the ion both loses a metal and gains one. Changing places with an O was hardly searched. A hop may only cross the void that it's in, and leaving that can take several times as much, so the lowest doesn't show how mobile it is. Its hops were aimed at places between the film's atoms. Most leave its own site vacant, though an O may move in. Those by way of a second vacancy, which may be far lower, weren't searched. A hop's barrier is r²SCAN's highest saddle over the start, with no zero-point energy or correction for images. Where it has several, those within 0.1 eV of that one were tested too, and some lower ones, as where its prefactor is large. Its rate adds the waiting time over any of them that lengthens the wait by a quarter or more in some method. An untested one may still be the slowest. A rate is along that one way, and counts no time in any minimum but the start. A hop's end may fall further. A single hop may be undone, so these aren't the activation energies of diffusion. Climbing-image nudged elastic bands (NEBs) ran towards the likeliest neighbouring minima. A saddle was sought at each hump, and any that converged was relaxed down both sides, until saddles, or NEBs with no hump, joined the two ends, or a few rounds had run. The lowest hops found are given, with each sort of end in turn. Rates are from harmonic transition-state theory with quantum modes and no thermal expansion, times Skodje and Truhlar's tunnelling factor for a parabolic barrier. A prefactor is one saddle's rate divided by exp(−barrier/kT), so it includes the zero-point energy, which the barrier leaves out. Every method's rate has r²SCAN's prefactor, in which any other mode within 15 cm⁻¹ of zero counts as 15. The modes are the whole cell's, at the lower cutoff. Structures and charges are r²SCAN's. A way that was still unjoined after a few rounds of NEBs was dropped, unless those put it under every joined hop, in which case more were run. In, Ga and Zn count as bonded to O, F or N within 2.65, 2.35 and 2.5 Å, and to Cl within 0.35 more. Two anions are bonded within 2.1 Å, or 2.3 with Cl. A metal's count of O leaves out an added O₂. Its bond to O is broken or made if it passes that length by 0.15 Å on both sides.", "film's_making": "The film is modelled by 8 cubic, periodic and stoichiometric cells of 180 atoms, with no surface and no hydrogen of their own. A learned potential cooled each from a melt, at 10 K/ps from 1,900 to 700 K, at no pressure. r²SCAN relaxed the cells to zero pressure, though a cube keeps a shear stress of about 1 GPa, and aged them: it put a vacancy (neutral, and +2) or a proton at each O, or a hydride beside each metal atom, relaxed, undid that and relaxed again, and kept any form that was over 0.04 eV lower with no O–O or metal–metal bond. A wider search can still find lower ones. A sputtered or ALD film isn't made so, and its structure may differ.", "known_errors": "At 14 sites of seven such defects in two compositions, r²SCAN's search was repeated with about twice the starts and paths. Two, of F and Cl in an O's place, found lower starts and hadn't ended. Of the others' 14 lowest barriers, eight stayed within 0.05 eV, and six fell, by 3 to 23%, so a lower hop is often missed. Converged again in cells four times as large, in r²SCAN at the lower cutoff, 13 barriers moved by 0.06 eV (root mean square; 4% of their mean), and one of them by about 20%. Another, which moves 26 atoms, didn't converge there. At the same structures, 94 r²SCAN barriers, none of them O₂'s, differed in VASP by 0.05 eV (root mean square; 4% of their mean), and the oxide ion's by 9%. Against the RPA at the same structures, 131 barriers of F, Cl, N₂ and the oxide ion differed by 8% in r²SCAN, 4% in HSE06, 5% in DD-PBE0 and 14% in HISS (root mean squares, over their mean of 1.3 eV). These defects' prefactors weren't tested, and nor was the harmonic approximation.", "lab_check": "We know of no measured barrier or rate that is surely this defect's, so these values are unchecked.", "cell": {"atoms": "In12 Ga60 O108", "side_Å": 13.06, "film's_density_g/cm³": 5.5}, "site": "cell 4, site 140 (Ga4), an O that was chosen at random, apart from its cell's others", "charges": [{"charge": "+1", "start": {"it_is": "a fluoride ion", "its_anions": [{"atom": "F", "its_metals_(and_how_many_O_each_has)": "Ga at 1.97 Å (4 O), Ga at 2.08 Å (4 O)", "Bader_charge_e": -0.81}]}, "search": "18 relaxations at neighbouring places, 16 NEBs and 18 saddles, some of which may be the same", "hops": [{"hop": "F moves to another place", "its_move_Å": 2.27, "its_metals": {"kept": "none", "lost": "Ga2", "gained": "Ga2"}, "from_its_site_at_the_start_and_the_end_Å": [0.1, 2.4], "an_O_ends_within_1_Å_of_where_it_was": false, "saddles_on_the_way": 1, "film's_change": {"furthest_move": "F by 2.27 Å", "move_over_0.5_Å": "1 F, 2 Ga and 5 O", "bonds_broken": "3 Ga–O", "bonds_made": "3 Ga–O"}, "saddle": {"its_unstable_mode_moves_most": "F", "its_anions": [{"atom": "F", "its_metals_(and_how_many_O_each_has)": "Ga at 1.97 Å (4 O), Ga at 2.25 Å (4 O)", "Bader_charge_e": -0.82}], "atoms_within_3.5_Å_of_the_moving_F_xyz": "F 0.00 0.00 0.00; Ga 0.59 -0.37 1.84; Ga -0.45 1.06 -1.93; Ga 2.22 0.78 -0.52; O 2.23 -0.57 0.77; O -1.95 1.32 -0.69; O 1.31 0.31 -2.08; O -0.95 0.62 2.26; Ga -0.85 -2.42 0.12; O -0.41 -1.98 1.88; O -1.80 -1.78 -1.26; Ga -2.02 1.68 1.16; Ga -2.86 -0.24 -1.15; O 0.81 -3.02 -0.29; O 2.22 2.40 0.37; O -1.58 0.09 -3.02", "imaginary_wavenumber_cm⁻¹": 142}, "end": {"it_is": "a fluoride ion", "its_anions": [{"atom": "F", "its_metals_(and_how_many_O_each_has)": "Ga at 1.93 Å (3 O), Ga at 2.02 Å (4 O)", "Bader_charge_e": -0.81}]}, "end_over_the_start_eV": {"r²SCAN": 0.79, "HSE06": 0.84, "DD-PBE0": 0.87, "HISS": 0.94}, "barrier_eV": {"r²SCAN": 0.99, "HSE06": 1.08, "DD-PBE0": 1.13, "HISS": 1.24, "HSE06, relaxed": 1.07}, "barrier's_range_across_methods": {"eV": 0.25, "percent_of_their_mean": 23}, "zero-point_change_eV": -0.06, "rates": {"100 °C": {"prefactor_THz": 49.0, "log10_of_the_rate_per_second": {"r²SCAN": 0.3, "HSE06": -0.9, "DD-PBE0": -1.5, "HISS": -3.0, "HSE06, relaxed": -0.7}, "range_in_decades": 3.4}, "250 °C": {"prefactor_THz": 38.0, "log10_of_the_rate_per_second": {"r²SCAN": 4.1, "HSE06": 3.2, "DD-PBE0": 2.7, "HISS": 1.6, "HSE06, relaxed": 3.3}, "range_in_decades": 2.4}, "400 °C": {"prefactor_THz": 34.0, "log10_of_the_rate_per_second": {"r²SCAN": 6.1, "HSE06": 5.5, "DD-PBE0": 5.1, "HISS": 4.3, "HSE06, relaxed": 5.6}, "range_in_decades": 1.9}}, "notes": ["At the end, relaxing in HSE06 led to another structure, with a move of 0.6 Å, so that has no value."]}], "barriers_of_the_other_hops_that_were_found,_in_r²SCAN_at_the_lower_cutoff_eV": [1.15, 1.48]}], "note_on_the_runs": "A run of rough relaxations has up to four, with the time of all and the steps of the longest.", "run_times": ["rough r²SCAN relaxations of a search, in our DFT code, 5 runs (180 atoms): 498 to 809 s each on 4 vCPUs (AMD EPYC, AMD EPYC 9755).", "rough r²SCAN bands, with their saddles and descents, in our DFT code, 16 runs (180 atoms): 218 to 3,294 s each on 4 vCPUs (AMD EPYC, AMD EPYC 9755, Intel Xeon).", "r²SCAN saddle search and single point, in our DFT code (180 atoms): 372 s on 8 vCPUs (AMD EPYC 9755).", "single points in HSE06, DD-PBE0, HISS, with the search for lower states, in our DFT code, 2 runs (180 atoms): 51 to 52 s each on one H100.", "HSE06 saddle search and single point, in our DFT code (180 atoms): 34 s on one H100.", "r²SCAN relaxation and single point, in our DFT code (180 atoms): 255 s on 8 vCPUs (AMD EPYC 9755).", "HSE06 relaxation and single point, in our DFT code (180 atoms): 24 s on one H100.", "the whole cell's rough r²SCAN force constants, by finite differences, in our DFT code, 2 runs (180 atoms): 226 to 273 s each on one H100."]}